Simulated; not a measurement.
{"film": "amorphous In–Ga–Zn oxide (In:Ga:Zn = 1:4:1)", "defect": "an added N₂ molecule", "series": "N₂ molecules in amorphous In–Ga–Zn oxide (In:Ga:Zn = 1:4:1), from site to site", "method": "Plane-wave PAW DFT in our DFT code, at the one k-point (¼, ¼, ¼) and at the film's own fixed lattice. r²SCAN found the structures, with the middle of a smooth cutoff at 330 eV in the searches and then at 540 eV. HSE06, DD-PBE0 and HISS are single points at those structures, at 510 eV. DD-PBE0 has 1/ε∞ = 0.294 of exact exchange, by the film's calculated ε∞, and HISS is a double range-separated hybrid. An even number of electrons was relaxed without spin, and then tested for a lower magnetic state in r²SCAN, but not in the hybrids. \"HSE06, relaxed\" is no single point, but has each structure converged again in HSE06. At each charge DFT relaxed starting structures about the site. Where a first round of those gave a form of the wanted sort, with an even number of electrons, a learned potential proposed more. The lowest form of that sort was taken, which needn't be the lowest in the cell. Where hops were searched, it then settled, step by step, into any lower minimum that it reaches with its charge kept, either over less than 0.2 eV or, if that minimum is no hop away, by a way no higher than its lowest hop. The film wasn't annealed about it. Only whole, neutral N₂ was searched. The first starts lay within about 3.5 Å of the chosen O, and were followed wherever they relaxed to. No dispersion correction was added, which would lower a molecule's energy in the film. Its turning and rattling are treated as harmonic vibrations, which is crude in a wide void. A hop moves the defect by over 1.5 Å, or changes which anions are bonded to each other. It keeps its charge all the way, and in r²SCAN has a barrier back of at least 0.15 eV. Ways on which the charge leaves for a band weren't aimed at, and don't count. A hop may only cross the void that it's in, and leaving that can take several times as much, so the lowest doesn't show how mobile it is. It starts beside its cell's widest void, so the barriers to leaving that are probably higher than those between narrower places. A hop's barrier is r²SCAN's highest saddle over the start, with no zero-point energy or correction for images. Where it has several, those within 0.1 eV of that one were tested too, and some lower ones, as where its prefactor is large. Its rate adds the waiting time over any of them that lengthens the wait by a quarter or more in some method. An untested one may still be the slowest. A rate is along that one way, and counts no time in any minimum but the start. A hop's end may fall further. A single hop may be undone, so these aren't the activation energies of diffusion. Climbing-image nudged elastic bands (NEBs) ran towards the likeliest neighbouring minima. A saddle was sought at each hump, and any that converged was relaxed down both sides, until saddles, or NEBs with no hump, joined the two ends, or a few rounds had run. The lowest hops found are given, with each sort of end in turn. Rates are from harmonic transition-state theory with quantum modes and no thermal expansion, times Skodje and Truhlar's tunnelling factor for a parabolic barrier. A prefactor is one saddle's rate divided by exp(−barrier/kT), so it includes the zero-point energy, which the barrier leaves out. Every method's rate has r²SCAN's prefactor, in which any other mode within 15 cm⁻¹ of zero counts as 15. The modes are the whole cell's, at the lower cutoff. Structures and charges are r²SCAN's. A way that was still unjoined after a few rounds of NEBs was dropped, unless those put it under every joined hop, in which case more were run. In, Ga and Zn count as bonded to O, F or N within 2.65, 2.35 and 2.5 Å, and to Cl within 0.35 more. Two anions are bonded within 2.1 Å, or 2.3 with Cl. A metal's count of O leaves out an added O₂. Its bond to O is broken or made if it passes that length by 0.15 Å on both sides.", "film's_making": "The film is modelled by 8 cubic, periodic and stoichiometric cells of 174 atoms, with no surface and no hydrogen of their own. A learned potential cooled each from a melt, at 10 K/ps from 1,900 to 700 K, at no pressure. r²SCAN relaxed the cells to zero pressure, though a cube keeps a shear stress of about 1 GPa, and aged them: it put a vacancy (neutral, and +2) or a proton at each O, or a hydride beside each metal atom, relaxed, undid that and relaxed again, and kept any form that was over 0.04 eV lower with no O–O or metal–metal bond. A wider search can still find lower ones. A sputtered or ALD film isn't made so, and its structure may differ.", "known_errors": "At 14 sites of seven such defects in two compositions, r²SCAN's search was repeated with about twice the starts and paths. Two, of F and Cl in an O's place, found lower starts and hadn't ended. Of the others' 14 lowest barriers, eight stayed within 0.05 eV, and six fell, by 3 to 23%, so a lower hop is often missed. Converged again in cells four times as large, in r²SCAN at the lower cutoff, 13 barriers moved by 0.06 eV (root mean square; 4% of their mean), and one of them by about 20%. Another, which moves 26 atoms, didn't converge there. At the same structures, 94 r²SCAN barriers, none of them O₂'s, differed in VASP by 0.05 eV (root mean square; 4% of their mean), and the oxide ion's by 9%. Against the RPA at the same structures, 131 barriers of F, Cl, N₂ and the oxide ion differed by 8% in r²SCAN, 4% in HSE06, 5% in DD-PBE0 and 14% in HISS (root mean squares, over their mean of 1.3 eV). These defects' prefactors weren't tested, and nor was the harmonic approximation.", "lab_check": "We know of no measured barrier or rate that is surely this defect's, so these values are unchecked.", "cell": {"atoms": "In12 Ga48 Zn12 O102", "side_Å": 13.08, "film's_density_g/cm³": 5.53}, "site": "cell 6, site 122, an O that was chosen beside its cell's widest void", "charges": [{"charge": "0", "start": {"it_is": "an N₂ molecule", "bonds": ["N–N at 1.093 Å"], "its_anions": [{"atom": "N", "its_metals_(and_how_many_O_each_has)": "none", "Bader_charge_e": -0.01}, {"atom": "N", "its_metals_(and_how_many_O_each_has)": "none", "Bader_charge_e": -0.04}]}, "search": "12 relaxations at neighbouring places, 13 NEBs and 10 saddles, some of which may be the same", "hops": [{"hop": "N₂ moves to another place", "its_move_Å": 5.53, "saddles_on_the_way": 2, "film's_change": {"furthest_move": "N by 5.84 Å", "move_over_0.5_Å": "2 N and 1 O"}, "saddle": {"its_unstable_mode_moves_most": "N", "bonds": ["N–N at 1.098 Å"], "its_anions": [{"atom": "N", "its_metals_(and_how_many_O_each_has)": "none", "Bader_charge_e": 0.01}, {"atom": "N", "its_metals_(and_how_many_O_each_has)": "none", "Bader_charge_e": -0.13}], "atoms_within_3.5_Å_of_the_moving_N_xyz": "N 0.00 0.00 0.00; N -0.34 1.03 -0.17; O -1.18 -1.51 -1.47; O 0.45 1.16 2.24; Ga 2.13 0.68 1.40; Ga -0.08 -0.53 -2.60; O 2.22 -1.14 1.04; Zn -2.58 -0.36 -0.84; O 2.35 1.43 -0.32; Ga -1.41 1.02 2.24; O 1.58 -1.03 -2.15; O -2.68 0.30 1.04; O -0.72 1.21 -2.58; Zn 2.17 -2.18 -0.64", "imaginary_wavenumber_cm⁻¹": 76}, "end": {"it_is": "an N₂ molecule", "bonds": ["N–N at 1.099 Å"], "its_anions": [{"atom": "N", "its_metals_(and_how_many_O_each_has)": "none", "Bader_charge_e": -0.07}, {"atom": "N", "its_metals_(and_how_many_O_each_has)": "none", "Bader_charge_e": -0.09}]}, "end_over_the_start_eV": {"r²SCAN": 2.26, "HSE06": 2.36, "DD-PBE0": 2.38, "HISS": 2.46, "HSE06, relaxed": 2.36}, "barrier_eV": {"r²SCAN": 3.11, "HSE06": 3.29, "DD-PBE0": 3.32, "HISS": 3.48, "HSE06, relaxed": 3.29}, "barrier's_range_across_methods": {"eV": 0.36, "percent_of_their_mean": 11}, "zero-point_change_eV": 0.0, "other_saddles_that_slow_it": [{"over_r²SCAN's_highest_eV": {"r²SCAN": -0.01, "HSE06": 0.01, "DD-PBE0": 0.02, "HISS": 0.04}, "imaginary_wavenumber_cm⁻¹": 84, "zero-point_change_eV": -0.01, "prefactor_THz": {"100 °C": 1.3, "250 °C": 1.1, "400 °C": 1.1}}], "rates": {"100 °C": {"prefactor_THz": 0.74, "log10_of_the_rate_per_second": {"r²SCAN": -30.3, "HSE06": -32.8, "DD-PBE0": -33.3, "HISS": -35.6, "HSE06, relaxed": -32.8}, "range_in_decades": 5.2}, "250 °C": {"prefactor_THz": 0.67, "log10_of_the_rate_per_second": {"r²SCAN": -18.3, "HSE06": -20.1, "DD-PBE0": -20.5, "HISS": -22.0, "HSE06, relaxed": -20.1}, "range_in_decades": 3.7}, "400 °C": {"prefactor_THz": 0.63, "log10_of_the_rate_per_second": {"r²SCAN": -11.7, "HSE06": -13.1, "DD-PBE0": -13.4, "HISS": -14.6, "HSE06, relaxed": -13.1}, "range_in_decades": 2.9}}, "notes": ["Its rates count the other saddle given too, while the barrier and the prefactor beside them are those of r²SCAN's highest alone. A height over it is from single points at both saddles, as the search left them, with spin tested only at a narrow gap. Relaxed HSE06 takes HSE06's."]}], "barriers_of_the_other_hops_that_were_found,_in_r²SCAN_at_the_lower_cutoff_eV": [3.13, 3.37, 3.41, 3.58, 3.96]}], "note_on_the_runs": "A run of rough relaxations has up to four, with the time of all and the steps of the longest.", "run_times": ["rough r²SCAN relaxations of a search, in our DFT code, 3 runs (176 atoms): 660 to 1,178 s each on 4 vCPUs (AMD EPYC, Intel Xeon).", "rough r²SCAN bands, with their saddles and descents, in our DFT code, 13 runs (176 atoms): 271 to 4,495 s each on 4 vCPUs (AMD EPYC, Intel Xeon).", "r²SCAN saddle search and single point, in our DFT code (176 atoms): 396 s on 8 vCPUs (AMD EPYC 9755).", "single points in HSE06, DD-PBE0, HISS, with the search for lower states, in our DFT code, 2 runs (176 atoms): 56 to 67 s each on one H100.", "HSE06 saddle search and single point, in our DFT code (176 atoms): 50 s on one H100.", "r²SCAN relaxation and single point, in our DFT code (176 atoms): 273 s on 8 vCPUs (AMD EPYC 9755).", "HSE06 relaxation and single point, in our DFT code (176 atoms): 28 s on one H100.", "the whole cell's rough r²SCAN force constants, by finite differences, in our DFT code, 3 runs (176 atoms): 248 to 257 s each on one H100.", "single points in r²SCAN, HSE06, DD-PBE0, HISS, with the search for lower states, in our DFT code, 2 runs (176 atoms): 45 to 63 s each on one H100."]}